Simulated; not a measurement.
{"material": "Fd-3m ZrW₂(111) on P-3m1 Ge₂Sb₂Te₅(0001)", "family": "metals on semiconductors and insulators", "design": {"substrate": "Ge2Sb2Te5", "film": "ZrW2", "fit": 1}, "method": "One abrupt interface between two stoichiometric slabs in vacuum, at 0 K, with the film strained to the substrate. Indices are on the axes of each space group's standard setting. Each crystal was relaxed beforehand in r²SCAN+rVV10 in VASP. The learned potential PET-MAD ranked its faces and endings, and with D3 chose the arrangement, and but for magnetic metals and some other magnets set the film's thinning and inner displacements and each slab's far face, which DFT holds as they are. r²SCAN+rVV10 in our DFT code (PAW, 480 eV, dipole correction) relaxed up to 6 Å on each side of the interface, and the same atoms of each slab alone, for up to three pairs of endings. The values are those of the pair with the highest work of separation less the cost of its two cuts, which is the potential's less what the bare slabs gain in DFT. Band edges are those of the unstrained bulk crystals in HSE06, plus any spin–orbit shift from r²SCAN in VASP, lined up by the atoms' potentials in each slab's middle, and followed to the interface along any field there.", "check_against_measurements": {"summary": "The barriers were compared with published measurements on 249 pairs, whatever face was measured and with a pair's two barriers related by its measured gap, and were 0.45 eV off for electrons and 0.53 for holes (root mean square), with the largest misses on wide gaps. Their differences between two substrates under one metal beat predicting none, though for electrons only narrowly without the gaps of over 5 eV, but those between two metals on one substrate didn't: they were 0.44 eV off against 0.38, though 70% of those measured at 0.2 eV or more had the right sign. The works were compared with those of 62 pairs, mostly from liquid drops on ceramics or glass and then raised by 28% (the median by which the solid metals' calculated surface energies exceed their liquids' measured surface tensions), and were 0.76 J/m² too high on average, most of all on nitrides, SiC and diamond, and their differences were worse than predicting none (1.04 against 0.54 J/m²). The dipole is unchecked. Where two metals' barriers were calculated to differ by 0.65 eV or more, the measured difference was typically a third of that, so a ranking of metals is the calculation's, and may not hold in real contacts. The 25 electron barriers that were calculated at 0.6 eV or less, with 1.5 eV or more for holes, were 0.5 eV too low on average. About a fifth of the library was added after this comparison: most of its magnets, ordered alloys and semimetals, every crystal of over 24 atoms, and those with Pr, Nd or a noble gas. Eleven electron barriers with those metals, seven of them Cr's, were then 0.77 eV off, or 0.43 without Cr on BN, which was 2.2 eV too low. Three more were stopped unfinished.", "properties": {"electron barrier": {"bar": "missed, with an error in a change of substrate of 0.63 eV, against a bar of 0.40 and 1.31 for predicting no change", "least_change_taken_as_resolved": "0.65 eV"}, "hole barrier": {"bar": "missed, with an error in a change of substrate of 0.80 eV, against a bar of 0.40 and 1.71 for predicting no change", "least_change_taken_as_resolved": "0.8 eV"}}, "failed": {"a barrier's change between two metals on one substrate": "an error of 0.44 eV, against a bar of 0.40 and 0.38 for predicting no change", "work of separation": "an error in a change of 1.04 J/m², against a bar of 0.45 and 0.54 for predicting no change"}}, "known_limit": "Against measurements of liquid metals on crystals with a gap, this method's works of separation did worse than predicting no change. They are those of ideal, clean faces, and can be many times the measured ones, above all on diamond, SiC and nitrides.", "warnings": ["Spin–orbit coupling may close or invert Ge₂Sb₂Te₅'s gap, which these edges don't allow for, so they may be out by a few tenths of an eV.", "Ge₂Sb₂Te₅ is a small ordered cell, which stands for a crystal whose mixed atoms are usually disordered. Its gap and band edges may differ from a random one's by a few tenths of an eV.", "Nothing tests how far the two crystals would react in time, or whether this interface could be grown. Other faces, endings or oxygen contents can give very different values."], "caution": "Some of these results are doubtful; see the notes after them.", "substrate": {"formula": "Ge2Sb2Te5", "space_group": "P-3m1", "lattice_lengths_A": [4.243, 4.243, 17.33], "face": "(0001)", "cells_in_the_ending": 1, "outer_planes_before_relaxing": "Te, Sb at 1.7 Å", "on_the_relaxed_bare_face": "each element's outermost atom lies at a depth of 0.0 Å for Te, 1.7 Å for Sb and 5.4 Å for Ge", "hse06_gap_eV": 0.33, "r2scan_rvv10_gap_without_spin_orbit_coupling_eV": 0.37, "spin_orbit_coupling_included": true, "bare_ionisation_energy_eV": 4.66, "bare_electron_affinity_eV": 4.33}, "film": {"formula": "ZrW2", "space_group": "Fd-3m", "lattice_lengths_A": [7.607, 7.607, 7.607], "face": "(111)", "cells_in_the_ending": 1, "outer_planes_before_relaxing": "W₃, Zr at 1.6 Å, W at 2.2 Å, Zr at 2.7 Å", "on_the_relaxed_bare_face": "each element's outermost atom lies at a depth of 0.0 Å for W and 1.4 Å for Zr", "note": "The lattice lengths are the unstrained crystal's, and the bare levels the strained film's.", "bare_work_function_eV": 4.88}, "fit": "4 cells of ZrW₂(111) on 7 of Ge₂Sb₂Te₅(0001), with [1-10] along [5-4-10], in 109.2 Å² and 198 atoms; the film is strained by +4.4% and +4.4% in the plane and −3.0% along its normal", "values": {"electron_barrier_eV": 0.05, "hole_barrier_eV": 0.28, "work_of_separation_J_per_m2": 2.83, "shortest_distance_across_A": 2.7, "interface_dipole_eV": 0.5}, "standard_errors": {"work_of_separation_J_per_m2": 0.02, "electron_barrier_eV": 0.15, "hole_barrier_eV": 0.15, "interface_dipole_eV": 1.06, "shortest_distance_across_A": 0.01}, "definitions": {"electron_barrier_eV": "The substrate's conduction edge less the Fermi level.", "hole_barrier_eV": "The Fermi level less the substrate's valence edge.", "work_of_separation_J_per_m2": "The energy to part the interface into two relaxed slabs, with the film still strained.", "shortest_distance_across_A": "The shortest distance between an atom of the substrate and one of the film.", "interface_dipole_eV": "How far joining raises the film's levels against the substrate's, from where a common vacuum level puts them.", "standard_errors": "Rough allowances for tied endings, a field in a slab, charge in r²SCAN's bands or a semimetal's gap on the k-mesh. They aren't statistical, and leave out the method's own error."}, "search": ["the learned potential PET-MAD, with D3's dispersion, relaxed 48 placings of 3 pairs of endings, and has a work of separation of 2.71 J/m² for this one", "Ge₂Sb₂Te₅ ends, before relaxing and in one cell of its face, in Te, Sb at 1.7 Å", "ZrW₂ ends, before relaxing and in one cell of its face, in W₃, Zr at 1.6 Å, W at 2.2 Å, Zr at 2.7 Å"], "other_endings": ["in the same DFT with ZrW₂ ending in Zr, W₃ at 1.6 Å, which ranks 0.26 J/m² behind: electron barrier 0.34 eV, hole barrier −0.01 eV, dipole −1.62 eV and work of separation 2.79 J/m², with a bare work function of 3.05 eV for ZrW₂ and W–Te nearest across (its joined cell's furthest atom, of Sb, moved 3.16 Å; less sure, for charge in r²SCAN's own bands, a negative barrier, a rearranged joined cell and the start of a reaction or of mixing)", "in the same DFT with ZrW₂ ending in Zr, W at 0.5 Å, Zr at 1.1 Å, W₃ at 2.7 Å, which ranks 0.70 J/m² behind: electron barrier 0.03 eV, hole barrier 0.30 eV, dipole −0.90 eV and work of separation 2.16 J/m², with a bare work function of 3.46 eV for ZrW₂ and W–Te nearest across (its joined cell's furthest atom, of Sb, moved 1.42 Å; less sure, for a rearranged joined cell)", "another pair of endings ties with the first, in this ranking or in the potential's alone, so its values could have come first"], "bonding": "shortest distance across 2.70 Å (W–Te, the film's atom first); contacts within 1.17 times their covalent radii and 0.7 Å of both atoms' shortest: W–Te 24.7 per nm² at 2.70–3.27 Å, W–Sb 8.2 per nm² at 2.79–2.92 Å, Zr–Te 2.7 per nm² at 2.91–2.99 Å", "structure": {"cell_A": [[-2.122, 11.024, 0.0], [-8.487, -7.35, 0.0], [0.0, 0.0, 60.48]], "symbols": "Te Sb Te Ge Te Ge Te Sb Te Te Sb Te Ge Te Ge Te Sb Te Te Sb Te Ge Te Ge Te Sb Te Te Sb Te Ge Te Ge Te Sb Te Te Sb Te Ge Te Ge Te Sb Te Te Sb Te Ge Te Ge Te Sb Te Te Sb Te Ge Te Ge Te Sb Te Te Sb Te Ge Te Ge Te Sb Te Te Sb Te Ge Te Ge Te Sb Te Te Sb Te Ge Te Ge Te Sb Te Te Sb Te Ge Te Ge Te Sb Te Te Sb Te Ge Te Ge Te Sb Te Te Sb Te Ge Te Ge Te Sb Te Te Sb Te Ge Te Ge Te Sb Te Zr W Zr W W W Zr W Zr W W W Zr W Zr W W W Zr W Zr W W W Zr W Zr W W W Zr W Zr W W W Zr W Zr W W W Zr W Zr W W W Zr W Zr W W W Zr W Zr W W W Zr W Zr W W W Zr W Zr W W W", "substrate_atoms": 126, "positions_from_the_learned_potential_A": [[-4.24, -2.45, 7.75], [-6.36, -3.67, 9.45], [-6.36, -1.22, 11.47], [-4.24, -2.45, 13.13], [-6.36, -3.67, 14.85], [-6.36, -1.22, 16.56], [-4.24, -2.45, 18.22], [-6.36, -3.67, 20.25], [-6.36, -1.22, 21.96], [-4.24, -2.45, 25.07], [-6.36, -3.67, 26.77], [-6.36, -1.22, 28.8], [-4.24, -2.45, 30.46], [-6.36, -3.67, 32.18], [-6.36, -1.22, 33.9], [-4.18, -2.5, 35.69], [-7.37, -2.77, 39.35], [-5.88, -0.01, 39.55], [-6.36, 1.23, 7.75], [-8.48, 0.0, 9.45], [-8.48, 2.45, 11.47], [-6.36, 1.22, 13.13], [-8.49, -0.0, 14.85], [-8.49, 2.45, 16.56], [-6.36, 1.22, 18.22], [-8.49, -0.0, 20.25], [-8.49, 2.45, 21.96], [-6.36, 1.22, 25.07], [-8.49, -0.0, 26.77], [-8.49, 2.45, 28.8], [-6.36, 1.22, 30.46], [-8.49, -0.0, 32.18], [-8.49, 2.45, 33.9], [-6.33, 1.23, 35.72], [-8.48, -0.11, 37.25], [-8.36, 2.67, 39.35], [-2.12, 1.23, 7.75], [-4.24, 0.0, 9.45], [-4.24, 2.45, 11.47], [-2.12, 1.22, 13.13], [-4.24, -0.0, 14.85], [-4.24, 2.45, 16.56], [-2.12, 1.22, 18.22], [-4.24, -0.0, 20.25], [-4.24, 2.45, 21.96], [-2.12, 1.22, 25.07], [-4.24, -0.0, 26.77], [-4.24, 2.45, 28.8], [-2.12, 1.22, 30.46], [-4.24, -0.0, 32.18], [-4.24, 2.45, 33.9], [-2.07, 1.22, 35.52], [-2.94, 1.1, 39.37], [-5.1, 3.49, 40.61], [-4.24, 4.9, 7.75], [-6.36, 3.68, 9.45], [-6.36, 6.13, 11.47], [-4.24, 4.9, 13.13], [-6.36, 3.67, 14.85], [-6.36, 6.12, 16.56], [-4.24, 4.9, 18.22], [-6.36, 3.67, 20.25], [-6.36, 6.12, 21.96], [-4.24, 4.9, 25.07], [-6.36, 3.67, 26.77], [-6.36, 6.12, 28.8], [-4.24, 4.9, 30.46], [-6.36, 3.67, 32.18], [-6.36, 6.12, 33.9], [-4.16, 4.86, 35.51], [-6.31, 3.76, 37.23], [-6.9, 6.27, 39.57], [-8.48, 4.9, 7.75], [-10.6, 3.68, 9.45], [-8.48, -4.9, 11.47], [-8.49, 4.9, 13.13], [0.0, 0.0, 14.85], [-8.49, -4.9, 16.56], [-8.49, 4.9, 18.22], [0.0, 0.0, 20.25], [-8.49, -4.9, 21.96], [-8.49, 4.9, 25.07], [0.0, 0.0, 26.77], [-8.49, -4.9, 28.8], [-8.49, 4.9, 30.46], [0.0, 0.0, 32.18], [-8.49, -4.9, 33.9], [-8.49, 4.97, 35.71], [-0.11, 0.14, 37.3], [-8.25, -5.83, 40.62], [-8.48, -2.45, 7.75], [-2.12, 3.68, 9.45], [-2.12, 6.13, 11.47], [-8.49, -2.45, 13.13], [-2.12, 3.67, 14.85], [-2.12, 6.12, 16.56], [-8.49, -2.45, 18.22], [-2.12, 3.67, 20.25], [-2.12, 6.12, 21.96], [-8.49, -2.45, 25.07], [-2.12, 3.67, 26.77], [-2.12, 6.12, 28.8], [-8.49, -2.45, 30.46], [-2.12, 3.67, 32.18], [-2.12, 6.12, 33.9], [-8.51, -2.39, 35.53], [-2.0, 4.04, 39.35], [-9.58, -0.37, 40.63], [-2.12, 8.58, 7.75], [-4.24, 7.35, 9.45], [-2.12, -1.22, 11.47], [-2.12, 8.57, 13.13], [-4.24, 7.35, 14.85], [-2.12, -1.22, 16.56], [-2.12, 8.57, 18.22], [-4.24, 7.35, 20.25], [-2.12, -1.22, 21.96], [-2.12, 8.57, 25.07], [-4.24, 7.35, 26.77], [-2.12, -1.22, 28.8], [-2.12, 8.57, 30.46], [-4.24, 7.35, 32.18], [-2.12, -1.22, 33.9], [-2.18, 8.56, 35.7], [-4.47, 7.16, 37.33], [-3.57, 9.23, 39.64], [-4.07, -2.13, 52.73], [-4.07, 6.45, 52.27], [-6.18, 0.31, 51.8], [-5.13, 7.67, 50.32], [-5.66, -2.44, 50.32], [-3.54, -0.6, 50.32], [-6.19, 0.32, 48.69], [-4.07, -2.13, 48.17], [-4.07, 6.44, 47.65], [-5.12, -0.92, 46.01], [-2.48, -1.83, 46.01], [-5.67, 1.83, 46.04], [-4.07, 6.44, 44.49], [-6.19, 0.32, 43.89], [-4.08, -2.11, 43.23], [-7.25, 1.55, 41.68], [-4.5, 0.7, 41.82], [-6.79, -1.3, 41.79], [-5.13, 3.38, 52.73], [-3.01, 0.93, 52.27], [-7.24, 5.83, 51.8], [-4.07, 2.16, 50.32], [-6.72, 3.07, 50.32], [-4.6, 4.91, 50.32], [-7.25, 5.83, 48.69], [-5.13, 3.38, 48.17], [-3.01, 0.93, 47.65], [-6.21, 4.61, 46.04], [-3.54, 3.68, 46.06], [-4.6, -3.66, 46.01], [-3.01, 0.92, 44.45], [-7.25, 5.82, 43.87], [-5.13, 3.36, 43.52], [-6.27, -3.91, 41.8], [-5.54, 6.15, 41.9], [-7.8, 4.26, 41.67], [-8.31, -5.8, 52.73], [-8.31, 2.77, 52.27], [-1.94, 3.99, 51.8], [-9.37, 3.99, 50.32], [-1.41, 1.24, 50.32], [-7.78, -4.28, 50.32], [-1.95, 3.99, 48.69], [-8.31, -5.81, 48.17], [-8.31, 2.77, 47.65], [-0.88, 2.76, 46.06], [-6.7, -5.5, 46.03], [-1.41, 5.53, 46.06], [-8.32, 2.77, 44.36], [-1.94, 4.0, 43.98], [-8.32, -5.8, 43.51], [-3.01, 5.17, 41.81], [-8.87, -3.06, 41.76], [-2.45, 2.5, 41.79], [-9.37, -0.29, 52.73], [-7.25, -2.74, 52.27], [-3.0, 9.5, 51.8], [-8.31, -1.52, 50.32], [-2.47, 6.75, 50.32], [-8.84, 1.23, 50.32], [-3.01, 9.5, 48.69], [-9.37, -0.29, 48.17], [-7.25, -2.74, 47.65], [-1.95, 8.3, 46.04], [-7.76, 0.02, 46.03], [-0.36, -0.01, 46.03], [-7.24, -2.75, 44.44], [-3.01, 9.5, 43.88], [-9.35, -0.3, 43.51], [-2.0, -0.18, 41.8], [-9.9, 2.45, 41.71], [-3.6, 7.82, 41.94]], "relaxed_positions_A": [[-4.24, -2.45, 7.75], [-6.36, -3.67, 9.45], [-6.36, -1.22, 11.47], [-4.24, -2.45, 13.13], [-6.36, -3.67, 14.85], [-6.36, -1.22, 16.56], [-4.24, -2.45, 18.22], [-6.36, -3.67, 20.25], [-6.36, -1.22, 21.96], [-4.24, -2.45, 25.07], [-6.36, -3.67, 26.77], [-6.36, -1.22, 28.8], [-4.24, -2.45, 30.46], [-6.36, -3.67, 32.18], [-6.36, -1.22, 33.9], [-4.18, -2.53, 35.64], [-7.41, -2.53, 39.53], [-6.03, 0.29, 39.67], [-6.36, 1.23, 7.75], [-8.48, 0.0, 9.45], [-8.48, 2.45, 11.47], [-6.36, 1.22, 13.13], [-8.49, 0.0, 14.85], [-8.49, 2.45, 16.56], [-6.36, 1.22, 18.22], [-8.49, 0.0, 20.25], [-8.49, 2.45, 21.96], [-6.36, 1.22, 25.07], [-8.49, 0.0, 26.77], [-8.49, 2.45, 28.8], [-6.36, 1.22, 30.46], [-8.49, 0.0, 32.18], [-8.49, 2.45, 33.9], [-6.37, 1.18, 35.58], [-8.45, -0.04, 37.11], [-8.55, 2.78, 39.35], [-2.12, 1.23, 7.75], [-4.24, 0.0, 9.45], [-4.24, 2.45, 11.47], [-2.12, 1.22, 13.13], [-4.24, 0.0, 14.85], [-4.24, 2.45, 16.56], [-2.12, 1.22, 18.22], [-4.24, 0.0, 20.25], [-4.24, 2.45, 21.96], [-2.12, 1.22, 25.07], [-4.24, 0.0, 26.77], [-4.24, 2.45, 28.8], [-2.12, 1.22, 30.46], [-4.24, 0.0, 32.18], [-4.24, 2.45, 33.9], [-2.11, 1.2, 35.46], [-3.03, 1.25, 39.45], [-5.19, 3.76, 40.61], [-4.24, 4.9, 7.75], [-6.36, 3.68, 9.45], [-6.36, 6.13, 11.47], [-4.24, 4.9, 13.13], [-6.36, 3.67, 14.85], [-6.36, 6.12, 16.56], [-4.24, 4.9, 18.22], [-6.36, 3.67, 20.25], [-6.36, 6.12, 21.96], [-4.24, 4.9, 25.07], [-6.36, 3.67, 26.77], [-6.36, 6.12, 28.8], [-4.24, 4.9, 30.46], [-6.36, 3.67, 32.18], [-6.36, 6.12, 33.9], [-4.02, 4.74, 35.47], [-6.28, 4.19, 37.23], [-7.18, 6.42, 39.62], [-8.48, 4.9, 7.75], [-10.6, 3.68, 9.45], [-8.48, -4.9, 11.47], [-8.49, 4.9, 13.13], [0.0, 0.0, 14.85], [-8.49, -4.9, 16.56], [-8.49, 4.9, 18.22], [0.0, 0.0, 20.25], [-8.49, -4.9, 21.96], [-8.49, 4.9, 25.07], [0.0, 0.0, 26.77], [-8.49, -4.9, 28.8], [-8.49, 4.9, 30.46], [0.0, 0.0, 32.18], [-8.49, -4.9, 33.9], [-8.48, 4.91, 35.59], [-0.56, -0.4, 37.69], [-8.43, -5.84, 40.64], [-8.48, -2.45, 7.75], [-2.12, 3.68, 9.45], [-2.12, 6.13, 11.47], [-8.49, -2.45, 13.13], [-2.12, 3.67, 14.85], [-2.12, 6.12, 16.56], [-8.49, -2.45, 18.22], [-2.12, 3.67, 20.25], [-2.12, 6.12, 21.96], [-8.49, -2.45, 25.07], [-2.12, 3.67, 26.77], [-2.12, 6.12, 28.8], [-8.49, -2.45, 30.46], [-2.12, 3.67, 32.18], [-2.12, 6.12, 33.9], [-8.51, -2.42, 35.51], [-2.06, 4.25, 39.45], [-10.01, -0.06, 40.53], [-2.12, 8.58, 7.75], [-4.24, 7.35, 9.45], [-2.12, -1.22, 11.47], [-2.12, 8.57, 13.13], [-4.24, 7.35, 14.85], [-2.12, -1.22, 16.56], [-2.12, 8.57, 18.22], [-4.24, 7.35, 20.25], [-2.12, -1.22, 21.96], [-2.12, 8.57, 25.07], [-4.24, 7.35, 26.77], [-2.12, -1.22, 28.8], [-2.12, 8.57, 30.46], [-4.24, 7.35, 32.18], [-2.12, -1.22, 33.9], [-2.13, 8.58, 35.63], [-4.79, 6.78, 37.33], [-4.59, 9.17, 39.5], [-4.12, -1.96, 52.75], [-4.12, 6.61, 52.29], [-6.23, 0.48, 51.82], [-5.18, 7.83, 50.34], [-5.71, -2.27, 50.34], [-3.59, -0.44, 50.34], [-6.24, 0.48, 48.71], [-4.12, -1.97, 48.19], [-4.12, 6.61, 47.67], [-5.17, -0.75, 46.05], [-2.53, -1.67, 46.05], [-5.71, 2.01, 46.09], [-4.12, 6.6, 44.48], [-6.24, 0.51, 43.93], [-4.14, -1.95, 43.32], [-7.24, 1.8, 41.78], [-4.53, 0.86, 41.9], [-6.79, -1.1, 41.89], [-5.18, 3.55, 52.75], [-3.06, 1.1, 52.29], [-7.29, 5.99, 51.82], [-4.12, 2.32, 50.34], [-6.77, 3.24, 50.34], [-4.65, 5.07, 50.34], [-7.3, 5.99, 48.71], [-5.18, 3.54, 48.19], [-3.06, 1.09, 47.67], [-6.25, 4.78, 46.07], [-3.58, 3.85, 46.08], [-4.64, -3.49, 46.06], [-3.05, 1.09, 44.47], [-7.31, 5.99, 43.92], [-5.18, 3.53, 43.54], [-6.34, -3.72, 41.9], [-5.65, 6.34, 41.86], [-7.86, 4.46, 41.68], [-8.36, -5.64, 52.75], [-8.36, 2.93, 52.29], [-1.99, 4.15, 51.82], [-9.42, 4.16, 50.34], [-1.46, 1.4, 50.34], [-7.83, -4.11, 50.34], [-2.0, 4.15, 48.71], [-8.36, -5.64, 48.19], [-8.36, 2.93, 47.67], [-0.93, 2.94, 46.1], [-6.77, -5.33, 46.08], [-1.46, 5.7, 46.08], [-8.38, 2.94, 44.44], [-2.02, 4.18, 43.95], [-8.38, -5.6, 43.54], [-3.14, 5.4, 41.8], [-8.91, -2.84, 41.85], [-2.5, 2.65, 41.84], [-9.42, -0.13, 52.75], [-7.3, -2.58, 52.29], [-3.05, 9.66, 51.82], [-8.36, -1.36, 50.34], [-2.52, 6.91, 50.34], [-8.89, 1.4, 50.34], [-3.06, 9.67, 48.71], [-9.42, -0.13, 48.19], [-7.3, -2.58, 47.67], [-2.0, 8.45, 46.06], [-7.83, 0.18, 46.07], [-0.4, 0.17, 46.08], [-7.3, -2.57, 44.48], [-3.05, 9.67, 43.91], [-9.39, -0.13, 43.45], [-2.03, -0.12, 41.78], [-9.82, 2.61, 41.89], [-3.73, 8.12, 41.84]], "largest_force_eV_per_A": 0.062}, "notes_on_the_results": {"warnings": ["The joined cell has rearranged, moving an atom of Sb in Ge₂Sb₂Te₅ by 2.6 Å, and another search could end elsewhere.", "The crystals have begun to react or mix, and the values include that. These atoms have lost at least half of their shortest bonds to their own crystal, and are bonded to the other: 1 Sb of Ge₂Sb₂Te₅ (from Te to W)."]}, "run_times": ["structure search with the learned potential PET-MAD and D3 (198 atoms): 495 s on 16 vCPUs (Intel Xeon).", "r²SCAN+rVV10 potentials and edges of a bulk crystal in our DFT code (9 atoms): 9 s on 16 vCPUs (AMD EPYC).", "HSE06 band edges of a bulk crystal in our DFT code (9 atoms): 17 s on 16 vCPUs (AMD EPYC).", "r²SCAN+rVV10 relaxation of a slab in our DFT code, 7 runs (72 to 198 atoms): 48 to 1,253 s each on 16 vCPUs (AMD EPYC, Intel Xeon).", "r²SCAN+rVV10 single point of a slab in our DFT code, 3 runs (198 atoms): 485 to 681 s each on 60 vCPUs (AMD EPYC).", "r²SCAN+rVV10 single point of a slab in our DFT code, 4 runs (72 to 126 atoms): 159 to 331 s each on 16 vCPUs (AMD EPYC, Intel Xeon)."]}